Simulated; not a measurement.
{"formula": "AgTeO4", "space_group": "P2_1/c", "property": "orbital make-up of the electronic states", "method": {"name": "r²SCAN, with Löwdin's projections of the states", "program": "our DFT code", "known_error": "In our tests on 61 crystals, our DFT code and VASP agreed within 0.05 eV on a centre and 1 point on a share nine times in ten, but another choice of orbitals often changes a share by 10 to 60% of itself, and typically moves a centre by 0.1 eV, or by 0.3 for an early metal's d and 0.7 for a metal's p."}, "notes": ["Our DFT code projects the states on free atoms' orbitals, made orthogonal by Löwdin's method, and our own script averages over energy, so counts and shares are approximate.", "A shell's centre is the mean energy of the middle 80% of its filled states, over all its element's atoms, and its marks are the means around their 10% and 90% points. Its count includes its share of the bonds, so a formally empty shell has one too.", "What a shell has below the lowest energy that is counted, as in the 2s bands of N, O and F, is left out, so its count can be short.", "Energies are from the valence-band top, and states are counted down to −12 eV, or −17 for Te 5s. A shell may have gaps between its marks, so its centre is a mean and needn't be a level. Weight in a distant band can pull a mark far out, and the centre too.", "The shares of the highest filled and the lowest empty state are means over any states that are degenerate with them. Those within 0.3 eV can differ, since a flatter band nearby can outweigh that state.", "The rest of the states lies in shells that aren't named, such as most elements' outer s, or in no orbital, as between the atoms. Most metals' empty p shells aren't projected on, so their neighbours' counts and shares take in part of that weight.", "These states are calculated without spin–orbit coupling, which would split Te 5p.", "The remaining notes are on the crystal's structure and ground state.", "r²SCAN can choose the wrong magnetic order, or give one to a crystal that really has none."], "caution": "The crystal's structure or ground state is in some doubt; see the notes after the results.", "structure": {"cell": {"a": 5.679, "b": 4.829, "c": 5.393, "beta": 105.21}, "sites": [["Ag", "2a", 0, 0, 0], ["Te", "2d", 0.5, 0, 0.5], ["O", "4e", 0.1785, 0.1429, 0.3744], ["O", "4e", 0.3863, 0.6896, 0.2687]], "relaxed_in": "r²SCAN", "starting_structure": "a guess, made by putting other elements into another crystal's structure, and relaxing or resizing it with learned potentials"}, "values": {"filled_shells": {"Ag 4d": {"electrons_per_atom": 9.4, "centre_eV": -3.02, "lower_mark_eV": -5.2, "upper_mark_eV": -1.2}, "Te 5s": {"electrons_per_atom": 0.7, "centre_eV": -10.79, "lower_mark_eV": -12.4, "upper_mark_eV": -6.0}, "Te 5p": {"electrons_per_atom": 1.3, "centre_eV": -6.7, "lower_mark_eV": -9.2, "upper_mark_eV": -3.5}, "O 2p": {"electrons_per_atom": 5.0, "centre_eV": -3.57, "lower_mark_eV": -7.1, "upper_mark_eV": -1.3}}, "shares_within_0.3_eV_of_the_valence_band_top_percent": {"O 2p": 54, "Ag 4d": 38, "Te 5p": 1, "Te 5s": 1, "the rest": 6}, "shares_within_0.3_eV_of_the_conduction_band_bottom_percent": {"Ag 4d": 45, "O 2p": 43, "Te 5s": 3, "Te 5p": 2, "the rest": 7}, "shares_of_the_highest_filled_state_percent": {"O 2p": 55, "Ag 4d": 38, "Te 5p": 1, "the rest": 6}, "shares_of_the_lowest_empty_state_percent": {"Ag 4d": 47, "O 2p": 40, "Te 5s": 3, "Te 5p": 3, "the rest": 7}}, "ground_state": {"method": "r²SCAN", "program": "our DFT code", "energy_above_hull_meV_per_atom": 0, "magnetic_order": "antiferromagnetic"}, "notes_on_the_results": {"notes": ["The remaining notes are on the crystal's structure and ground state.", "Learned potentials relaxed some other structures of this formula and put them higher, and DFT didn't calculate them, so one may still be lower.", "Without a U, the gap in r²SCAN of a compound with moments on an open d shell can be several times too narrow."]}, "run_times": {"this_property": ["Our DFT code, r²SCAN single point with density of states (24 atoms, 108 k-points, 660-point k-mesh for the density of states, spin-polarised): 57 s on 16 vCPUs (AMD EPYC)."]}}